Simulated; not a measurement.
{"series": "Paramagnetic pairs with Si on a site of B in bulk hexagonal BN, at the charge -1", "what_changes": "its partner (a small v is a vacancy)", "about": "These values are gathered from the members' own records, and the series may have further members that aren't given here. A pair of members is compared in the methods that have both. The methods disagree on it if two put it in opposite orders, each by more than any stated margin, and it's otherwise too close to tell if one is within that margin. Signs are counted likewise. A percentage is null where the mean size is within the margin. Agreement between methods doesn't show that they're right.", "quantities": [{"quantity": "the principal hyperfine coupling of ¹¹B, for the shell and along the axis where it's largest in HSE06, in MHz", "methods_and_checks": ["These are calculated by DFT in VASP, in HSE06, a dielectric-dependent PBE0, r²SCAN and PBEsol, all at HSE06's static structure, with no spin–orbit coupling. Even in the hybrids, a small isotropic part can be off by tens of per cent or more for that reason, as each record's tests on radicals show. Each cell has one k-point. For the same spin density a coupling goes as 1/S. Against measured couplings, HSE06's median error in size was 7% for nuclei other than transition-metal guests' own, which passed our check, and 39% for those, which missed it: d³ and d⁵ ions were too small, and the d⁷ and d⁸ ions of Co, Ni and Cu too large."], "members": [{"member": "Be_B, S = 1/2", "note": "never the lowest charge", "HSE06": -3.39, "DD-PBE0": -3.36, "r²SCAN": -2.87, "PBEsol": -3.15}, {"member": "O_N, S = 1/2", "note": "never the lowest charge", "HSE06": 80.8, "DD-PBE0": 81.3, "r²SCAN": 90.4, "PBEsol": 69.4}, {"member": "v_B, S = 1/2", "HSE06": 19.5, "DD-PBE0": 19.2, "r²SCAN": 19.1, "PBEsol": 23.1}, {"member": "v_N, S = 1/2", "HSE06": 51.0, "DD-PBE0": 50.5, "r²SCAN": 65.4, "PBEsol": 67.9}], "agreement": {"margin": 1.0, "all methods": {"on_each_member's_sign": {"agree": 4, "disagree": 0}, "on_each_pair's_order": {"agree": 6, "disagree": 0}}, "DD-PBE0 against HSE06": {"on_each_member's_sign": {"agree": 4, "disagree": 0}, "on_each_pair's_order": {"agree": 6, "disagree": 0}, "mean_difference": -0.0675, "mean_absolute_difference_as_percent_of_the_mean_size": 0.9, "mean_absolute_difference_in_changes_between_members_as_percent_of_their_mean_size": 1.2}, "r²SCAN against HSE06": {"on_each_member's_sign": {"agree": 4, "disagree": 0}, "on_each_pair's_order": {"agree": 6, "disagree": 0}, "mean_difference": 6.03, "mean_absolute_difference_as_percent_of_the_mean_size": 16.1, "mean_absolute_difference_in_changes_between_members_as_percent_of_their_mean_size": 18.8}, "PBEsol against HSE06": {"on_each_member's_sign": {"agree": 4, "disagree": 0}, "on_each_pair's_order": {"agree": 6, "disagree": 0}, "mean_difference": 2.34, "mean_absolute_difference_as_percent_of_the_mean_size": 20.8, "mean_absolute_difference_in_changes_between_members_as_percent_of_their_mean_size": 31.1}}}, {"quantity": "the principal hyperfine coupling of ¹⁴N, for the shell and along the axis where it's largest in HSE06, in MHz", "methods_and_checks": ["These are calculated by DFT in VASP, in HSE06, a dielectric-dependent PBE0, r²SCAN and PBEsol, all at HSE06's static structure, with no spin–orbit coupling. Even in the hybrids, a small isotropic part can be off by tens of per cent or more for that reason, as each record's tests on radicals show. Each cell has one k-point. For the same spin density a coupling goes as 1/S. Against measured couplings, HSE06's median error in size was 7% for nuclei other than transition-metal guests' own, which passed our check, and 39% for those, which missed it: d³ and d⁵ ions were too small, and the d⁷ and d⁸ ions of Co, Ni and Cu too large."], "members": [{"member": "Be_B, S = 1/2", "note": "never the lowest charge", "HSE06": 25.8, "DD-PBE0": 26.0, "r²SCAN": 27.8, "PBEsol": 24.4}, {"member": "O_N, S = 1/2", "note": "never the lowest charge", "HSE06": 12.2, "DD-PBE0": 12.3, "r²SCAN": 14.0, "PBEsol": 11.1}, {"member": "v_B, S = 1/2", "HSE06": 165.0, "DD-PBE0": 168.0, "r²SCAN": 170.0, "PBEsol": 132.0}, {"member": "v_N, S = 1/2", "HSE06": 9.4, "DD-PBE0": 9.39, "r²SCAN": 11.9, "PBEsol": 10.7}], "agreement": {"margin": 1.0, "all methods": {"on_each_member's_sign": {"agree": 4, "disagree": 0}, "on_each_pair's_order": {"agree": 5, "disagree": 0, "too_close_to_tell": 1}}, "DD-PBE0 against HSE06": {"on_each_member's_sign": {"agree": 4, "disagree": 0}, "on_each_pair's_order": {"agree": 6, "disagree": 0}, "mean_difference": 0.823, "mean_absolute_difference_as_percent_of_the_mean_size": 1.6, "mean_absolute_difference_in_changes_between_members_as_percent_of_their_mean_size": 1.9}, "r²SCAN against HSE06": {"on_each_member's_sign": {"agree": 4, "disagree": 0}, "on_each_pair's_order": {"agree": 6, "disagree": 0}, "mean_difference": 2.83, "mean_absolute_difference_as_percent_of_the_mean_size": 5.3, "mean_absolute_difference_in_changes_between_members_as_percent_of_their_mean_size": 2.1}, "PBEsol against HSE06": {"on_each_member's_sign": {"agree": 4, "disagree": 0}, "on_each_pair's_order": {"agree": 5, "disagree": 0, "too_close_to_tell": 1}, "mean_difference": -8.55, "mean_absolute_difference_as_percent_of_the_mean_size": 17.3, "mean_absolute_difference_in_changes_between_members_as_percent_of_their_mean_size": 21.5}}}]}